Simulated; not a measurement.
{"formula": "TlGdSiSe4", "space_group": "P2_1", "property": "effective masses", "method": {"name": "r²SCAN+rVV10 without spin–orbit coupling or phonons, as the bare bands' conductivity masses, averaged over each edge's carriers at 300 K", "program": "The DFT code and BoltzTraP2 26.3.1"}, "notes": ["A carrier's mass is the harmonic mean over directions.", "The distance to the next band is the least at one k-point, among the states within 0.1 eV of the edge.", "Spin–orbit coupling on its heavy atoms can change the masses markedly.", "The moments are held in their order, which a real crystal may have lost at 300 K. Another order, even of nearly the same energy, can halve or double a heavy mass.", "Coordinates of k are in the reciprocal axes of the conventional cell.", "The remaining notes are on the crystal's structure and ground state.", "The gap in r²SCAN+rVV10 is typically 20 to 30% too narrow, by our tests.", "With spin–orbit coupling a gap in r²SCAN+rVV10 is usually too narrow, so it needn't be nearer the real one than the gap without.", "r²SCAN+rVV10 can choose the wrong magnetic order, or give one to a crystal that really has none."], "caution": "Some of these results are doubtful; see the notes after them.", "values": {"electron_mass_mₑ": 4.0, "electron_masses_by_direction_mₑ": {"at 7° from the normal to the ab plane": 2.9, "along b": 4.3, "at 7° from a": 5.8}, "electron_density_of_states_mass_mₑ": 3.4, "effective_density_of_conduction_states_at_300_K_per_cm3": 1.6e+20, "conduction_bottom_at": "near k = (0.08, 0, −0.06)", "distance_to_the_next_conduction_band_of_its_spin_eV": 0.03, "hole_mass_mₑ": 0.91, "hole_masses_by_direction_mₑ": {"along [10−1]": 0.4, "along b": 2.4, "at 18° from [101]": 2.9}, "hole_density_of_states_mass_mₑ": 1.6, "effective_density_of_valence_states_at_300_K_per_cm3": 5.2e+19, "valence_top_at": "zone-boundary point k = (0, 0, 0.5)", "distance_to_the_next_valence_band_of_its_spin_eV": 0.03}, "structure": {"cell": {"a": 6.65, "b": 6.907, "c": 8.778, "beta": 108.32}, "sites": [["Tl", "2a", 0.2524, 0, 0.065], ["Gd", "2a", 0.2334, 0.9959, 0.5537], ["Si", "2a", 0.2153, 0.4606, 0.3182], ["Se", "2a", 0.0125, 0.732, 0.2863], ["Se", "2a", 0.0325, 0.7215, 0.7305], ["Se", "2a", 0.4107, 0.4581, 0.1509], ["Se", "2a", 0.4215, 0.4078, 0.5758]], "relaxed_in": "r²SCAN+rVV10", "starting_structure": "a guess, made by putting other elements into another crystal's structure, and relaxing or resizing it with learned potentials"}, "ground_state": {"method": "r²SCAN+rVV10", "program": "dft", "energy_above_hull_meV_per_atom": 0, "magnetic_order": "antiferromagnetic", "kind_of_order_is_decided_in_this_method": false}, "notes_on_the_results": {"notes": ["The remaining notes are on the crystal's structure and ground state.", "The magnetic order is undecided, since the lowest states are too close to rank with confidence.", "The gap depends on the order: in r²SCAN+rVV10 and on the same k-points, another state, with a net moment of 7.0 μB per formula unit, has a gap that is 0.06 eV narrower."], "on_the_method": {"known_error": "We have no test on magnets or on bands as narrow as its electrons', whose masses depend strongly on the functional, and whose real carriers often hop as small polarons."}}, "run_times": {"this_property": ["r²SCAN+rVV10 single point with band energies, 6 runs (14 atoms, 96 k-points, spin-polarised): from 53 s (bands at 1 k-point) to 2.7 min (bands at 320 k-points) on 16 vCPUs, summing to 10 min.", "BoltzTraP2, band interpolation and Boltzmann transport (14 atoms, 26 bands, 602 irreducible k-points): 16 s on 4 vCPUs (AMD EPYC).", "Together these used 2.7 vCPU-hours."]}}